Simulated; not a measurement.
{"formula": "Ca3Ga2", "space_group": "C2/c", "property": "orbital make-up of the electronic states", "method": {"name": "r²SCAN, with Löwdin's projections of the states", "program": "our DFT code", "known_error": "In our tests on 61 crystals, our DFT code and VASP agreed within 0.05 eV on a centre and 1 point on a share nine times in ten, but another choice of orbitals often changes a share by 10 to 60% of itself, and typically moves a centre by 0.1 eV, or by 0.3 for an early metal's d and 0.7 for a metal's p."}, "notes": ["Our DFT code projects the states on free atoms' orbitals, made orthogonal by Löwdin's method, and our own script averages over energy, so counts and shares are approximate.", "A shell's centre is the mean energy of the middle 80% of its filled states, over all its element's atoms, and its marks are the means around their 10% and 90% points. Its count includes its share of the bonds, so a formally empty shell has one too.", "Energies are from the Fermi level, and states are counted down to −17 eV. A shell may have gaps between its marks, so its centre is a mean and needn't be a level. Weight in a distant band can pull a mark far out, and the centre too.", "Densities of states are of both spins, and are converged to about 5%, except beside narrow peaks and in dips. Those at the Fermi level are averaged over about 0.1 eV, so beside a steep edge they take in its tail.", "The rest of the states lies in shells that aren't named, such as most elements' outer s, or in no orbital, as between the atoms. Most metals' empty p shells aren't projected on, so their neighbours' counts and shares take in part of that weight.", "The empty d shell of Ca is projected on for the shares, and not for the counts.", "The d shell of Ca is wide enough to take in part of the neighbours' states, so its weight at the Fermi level can be too high."], "values": {"filled_shells": {"Ga 4s": {"electrons_per_atom": 1.5, "centre_eV": -5.87, "lower_mark_eV": -7.4, "upper_mark_eV": -2.9}, "Ga 4p": {"electrons_per_atom": 3.2, "centre_eV": -1.38, "lower_mark_eV": -3.9, "upper_mark_eV": -0.3}}, "states_at_the_fermi_level_per_eV_per_atom": 0.56, "mean_states_per_eV_per_atom_in_ranges_from_the_fermi_level": {"−1.5 to 0 eV": 0.67, "−0.3 to 0 eV": 0.57, "0 to 0.3 eV": 0.43, "0 to 1.5 eV": 0.6}, "shares_at_the_fermi_level_percent": {"Ga 4p": 48, "Ca 3d": 42, "Ga 4s": 2, "the rest": 8}, "states_at_the_fermi_level_per_eV_per_atom_of_its_element": {"Ca 3d": 0.4, "Ga 4s": 0.028, "Ga 4p": 0.67}}, "structure": {"cell": {"a": 8.422, "b": 8.211, "c": 8.307, "beta": 109.15}, "sites": [["Ca", "4e", 0, 0.1784, 0.25], ["Ca", "8f", 0.205, 0.457, 0.9705], ["Ga", "8f", 0.0933, 0.2112, 0.6574]], "relaxed_in": "r²SCAN", "starting_structure": "a guess, made by putting other elements into another crystal's structure, and relaxing or resizing it with learned potentials"}, "ground_state": {"method": "r²SCAN", "program": "our DFT code", "energy_above_hull_meV_per_atom": 9, "magnetic_order": "none"}, "notes_on_the_results": {"notes": ["Within 1.5 eV of the Fermi level the density of states, per eV and atom and averaged over about 0.1 eV, is highest (0.97) at +1.20 eV. Within 1.5 eV of the Fermi level it is lowest (0.35) at +0.30 eV."]}, "run_times": {"this_property": ["Our DFT code, r²SCAN single point with density of states, 2 runs (10 atoms, 180 k-points, 1,296-point k-mesh for the density of states): 37 to 39 s each on 16 vCPUs (AMD EPYC).", "Of these, the runs added for the analysis of the shells (methods run: r²SCAN) used 10 vCPU-minutes.", "Of these, the runs added for the analysis of the Fermi level (methods run: r²SCAN) used 9.9 vCPU-minutes.", "A calculation may also rest on runs that weren't added for it."]}}